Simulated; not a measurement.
{"material": "I4/mmm MoSi₂(001) on Pn-3m Ag₂O(110)", "family": "metals on semiconductors and insulators", "design": {"substrate": "Ag2O", "film": "MoSi2", "fit": 1}, "method": "One abrupt interface between two stoichiometric slabs in vacuum, at 0 K, with the film strained to the substrate. Indices are on the axes of each space group's standard setting. Each crystal was relaxed beforehand in r²SCAN+rVV10 in VASP. The learned potential PET-MAD ranked its faces and endings, and with D3 chose the arrangement, and but for magnetic metals and some other magnets set the film's thinning and inner displacements and each slab's far face, which DFT holds as they are. r²SCAN+rVV10 in our DFT code (PAW, 480 eV, dipole correction) relaxed up to 6 Å on each side of the interface, and the same atoms of each slab alone, for up to three pairs of endings. The values are those of the pair with the highest work of separation less the cost of its two cuts, which is the potential's less what the bare slabs gain in DFT. Band edges are those of the unstrained bulk crystals in HSE06, plus any spin–orbit shift from r²SCAN in VASP, lined up by the atoms' potentials in each slab's middle, and followed to the interface along any field there.", "check_against_measurements": {"summary": "The barriers were compared with published measurements on 249 pairs, whatever face was measured and with a pair's two barriers related by its measured gap, and were 0.45 eV off for electrons and 0.53 for holes (root mean square), with the largest misses on wide gaps. Their differences between two substrates under one metal beat predicting none, though for electrons only narrowly without the gaps of over 5 eV, but those between two metals on one substrate didn't: they were 0.44 eV off against 0.38, though 70% of those measured at 0.2 eV or more had the right sign. The works were compared with those of 62 pairs, mostly from liquid drops on ceramics or glass and then raised by 28% (the median by which the solid metals' calculated surface energies exceed their liquids' measured surface tensions), and were 0.76 J/m² too high on average, most of all on nitrides, SiC and diamond, and their differences were worse than predicting none (1.04 against 0.54 J/m²). The dipole is unchecked. Where two metals' barriers were calculated to differ by 0.65 eV or more, the measured difference was typically a third of that, so a ranking of metals is the calculation's, and may not hold in real contacts. The 25 electron barriers that were calculated at 0.6 eV or less, with 1.5 eV or more for holes, were 0.5 eV too low on average. About a fifth of the library was added after this comparison: most of its magnets, ordered alloys and semimetals, every crystal of over 24 atoms, and those with Pr, Nd or a noble gas. Eleven electron barriers with those metals, seven of them Cr's, were then 0.77 eV off, or 0.43 without Cr on BN, which was 2.2 eV too low. Three more were stopped unfinished.", "properties": {"electron barrier": {"bar": "missed, with an error in a change of substrate of 0.63 eV, against a bar of 0.40 and 1.31 for predicting no change", "least_change_taken_as_resolved": "0.65 eV"}, "hole barrier": {"bar": "missed, with an error in a change of substrate of 0.80 eV, against a bar of 0.40 and 1.71 for predicting no change", "least_change_taken_as_resolved": "0.8 eV"}}, "failed": {"a barrier's change between two metals on one substrate": "an error of 0.44 eV, against a bar of 0.40 and 0.38 for predicting no change", "work of separation": "an error in a change of 1.04 J/m², against a bar of 0.45 and 0.54 for predicting no change"}}, "known_limit": "Against measurements of liquid metals on crystals with a gap, this method's works of separation did worse than predicting no change. They are those of ideal, clean faces, and can be many times the measured ones, above all on diamond, SiC and nitrides.", "warnings": ["Nothing tests how far the two crystals would react in time, or whether this interface could be grown. Other faces, endings or oxygen contents can give very different values."], "caution": "Some of these results are doubtful; see the notes after them.", "substrate": {"formula": "Ag2O", "space_group": "Pn-3m", "lattice_lengths_A": [4.729, 4.729, 4.729], "face": "(110)", "cells_in_the_ending": 1, "outer_planes_before_relaxing": "Ag, Ag₂O₂ at 1.7 Å (the cut goes through a plane of Ag₂, and leaves it partly filled, with Ag)", "on_the_relaxed_bare_face": "each element's outermost atom lies at a depth of 0.0 Å for Ag and 0.3 Å for O", "hse06_gap_eV": 1.03, "r2scan_rvv10_gap_without_spin_orbit_coupling_eV": 0.24, "spin_orbit_coupling_included": true, "bare_ionisation_energy_eV": 5.52, "bare_electron_affinity_eV": 4.49}, "film": {"formula": "MoSi2", "space_group": "I4/mmm", "lattice_lengths_A": [3.198, 3.198, 7.817], "face": "(001)", "cells_in_the_ending": 1, "outer_planes_before_relaxing": "Si, Mo at 1.3 Å, Si at 2.6 Å", "on_the_relaxed_bare_face": "each element's outermost atom lies at a depth of 0.0 Å for Si and 1.2 Å for Mo", "note": "The lattice lengths are the unstrained crystal's, and the bare levels the strained film's.", "bare_work_function_eV": 4.61}, "fit": "6 cells of MoSi₂(001) on 2 of Ag₂O(110), with [100] along [1-10], in 63.2 Å² and 138 atoms; the film is strained by +4.6% and −1.4% in the plane and −0.1% along its normal", "values": {"electron_barrier_eV": -0.02, "hole_barrier_eV": 1.05, "work_of_separation_J_per_m2": 3.44, "shortest_distance_across_A": 1.62, "interface_dipole_eV": 0.13}, "standard_errors": {"electron_barrier_eV": 0.2, "hole_barrier_eV": 0.2, "interface_dipole_eV": 0.2}, "definitions": {"electron_barrier_eV": "The substrate's conduction edge less the Fermi level.", "hole_barrier_eV": "The Fermi level less the substrate's valence edge.", "work_of_separation_J_per_m2": "The energy to part the interface into two relaxed slabs, with the film still strained.", "shortest_distance_across_A": "The shortest distance between an atom of the substrate and one of the film.", "interface_dipole_eV": "How far joining raises the film's levels against the substrate's, from where a common vacuum level puts them.", "standard_errors": "Rough allowances for tied endings, a field in a slab, charge in r²SCAN's bands or a semimetal's gap on the k-mesh. They aren't statistical, and leave out the method's own error."}, "search": ["the learned potential PET-MAD, with D3's dispersion, relaxed 32 placings, and has a work of separation of 3.40 J/m² for this one", "Ag₂O ends, before relaxing and in one cell of its face, in Ag, Ag₂O₂ at 1.7 Å (the cut goes through a plane of Ag₂, and leaves it partly filled, with Ag)", "MoSi₂ ends, before relaxing and in one cell of its face, in Si, Mo at 1.3 Å, Si at 2.6 Å"], "other_endings": [], "bonding": "shortest distance across 1.62 Å (Si–O, the film's atom first); contacts within 1.17 times their covalent radii and 0.7 Å of both atoms' shortest: Si–O 6.3 per nm² at 1.62–1.64 Å, Si–Ag 7.9 per nm² at 2.47–2.82 Å, Mo–Ag 3.2 per nm² at 2.98–3.24 Å", "structure": {"cell_A": [[0.0, 6.687, 0.0], [-9.457, 0.0, 0.0], [0.0, 0.0, 46.08]], "symbols": "Ag Ag Ag O O Ag Ag Ag Ag O O Ag Ag Ag Ag O O Ag Ag Ag Ag O O Ag Ag Ag Ag O O Ag Ag Ag Ag O O Ag Ag Ag Ag O O Ag Ag Ag Ag O O Ag Ag Ag Ag O O Ag Ag Ag Ag O O Ag Ag Ag Ag O O Ag Ag Ag Ag O O Ag Ag Ag Ag O O Ag Ag Ag Ag O O Ag Si Mo Si Si Mo Si Si Mo Si Si Mo Si Si Mo Si Si Mo Si Si Mo Si Si Mo Si Si Mo Si Si Mo Si Si Mo Si Si Mo Si Si Mo Si Si Mo Si Si Mo Si Si Mo Si Si Mo Si Si Mo Si", "substrate_atoms": 84, "positions_from_the_learned_potential_A": [[-2.58, 0.01, 6.59], [-0.88, 1.83, 7.54], [-0.87, 4.88, 7.53], [-4.64, 0.02, 7.26], [-2.2, 3.36, 7.35], [-3.38, 3.36, 9.01], [-3.72, 0.01, 9.17], [-1.14, 5.02, 10.72], [-1.14, 1.69, 10.71], [-4.64, 3.36, 10.66], [-2.35, 0.01, 10.74], [-3.55, 0.0, 12.39], [-3.55, 3.34, 12.39], [-1.18, 1.67, 14.06], [-1.18, 5.02, 14.06], [-4.73, 0.0, 14.06], [-2.36, 3.34, 14.06], [-3.55, 3.34, 15.74], [-3.55, 0.0, 15.74], [-1.18, 5.02, 17.41], [-1.18, 1.67, 17.41], [-4.73, 3.34, 17.41], [-2.36, 0.0, 17.41], [-3.55, 0.0, 19.08], [-3.55, 3.34, 19.08], [-1.18, 1.67, 20.75], [-1.18, 5.02, 20.75], [-4.73, 0.0, 20.75], [-2.36, 3.34, 20.75], [-3.55, 3.34, 22.42], [-3.55, 0.0, 22.42], [-1.19, 5.2, 24.11], [-1.26, 1.89, 24.03], [-4.81, 3.17, 24.05], [-2.4, 0.18, 24.14], [-4.09, 6.44, 25.47], [-3.13, 3.58, 25.39], [-1.06, 2.54, 26.92], [-8.9, 4.73, 27.43], [-3.8, 0.24, 27.66], [-3.85, 3.48, 27.65], [-2.12, 5.16, 27.34], [-7.31, 0.01, 6.59], [-5.61, 1.83, 7.54], [-5.6, 4.88, 7.53], [-9.36, 0.02, 7.26], [-6.93, 3.36, 7.35], [-8.11, 3.36, 9.01], [-8.45, 0.01, 9.17], [-5.87, 5.02, 10.72], [-5.86, 1.69, 10.71], [-9.37, 3.36, 10.66], [-7.08, 0.01, 10.74], [-8.28, 0.0, 12.39], [-8.28, 3.34, 12.39], [-5.91, 1.67, 14.06], [-5.91, 5.02, 14.06], [0.0, 0.0, 14.06], [-7.09, 3.34, 14.06], [-8.28, 3.34, 15.74], [-8.28, 0.0, 15.74], [-5.91, 5.02, 17.41], [-5.91, 1.67, 17.41], [0.0, 3.34, 17.41], [-7.09, 0.0, 17.41], [-8.28, 0.0, 19.08], [-8.28, 3.34, 19.08], [-5.91, 1.67, 20.75], [-5.91, 5.02, 20.75], [0.0, 0.0, 20.75], [-7.09, 3.34, 20.75], [-8.28, 3.34, 22.42], [-8.28, 0.0, 22.42], [-6.01, 4.85, 24.05], [-5.93, 1.41, 23.99], [-9.45, 3.53, 24.09], [-7.25, 6.49, 24.2], [-8.95, 0.27, 25.58], [-7.79, 2.96, 25.41], [-5.39, 2.0, 26.77], [-6.45, 6.12, 26.9], [-0.8, 0.35, 27.66], [-6.68, 3.97, 27.67], [-7.94, 1.65, 27.75], [-0.63, 0.26, 39.49], [-2.21, 5.28, 38.27], [-0.63, 0.27, 37.01], [-8.52, 1.94, 35.72], [-0.64, 0.27, 34.45], [-2.22, 5.29, 33.15], [-0.64, 0.27, 31.85], [-2.23, 5.28, 30.6], [-0.67, 0.3, 29.3], [-6.94, 0.26, 39.49], [-8.52, 5.28, 38.27], [-6.94, 0.27, 37.01], [-5.37, 1.94, 35.72], [-6.94, 0.27, 34.45], [-8.52, 5.28, 33.15], [-6.95, 0.27, 31.87], [-8.53, 5.27, 30.59], [-6.9, 0.18, 29.37], [-3.78, 0.26, 39.49], [-5.36, 5.28, 38.27], [-3.79, 0.27, 37.01], [-2.21, 1.94, 35.72], [-3.79, 0.27, 34.45], [-5.37, 5.28, 33.16], [-3.79, 0.27, 31.86], [-5.34, 5.29, 30.65], [-3.8, 0.27, 29.27], [-0.63, 3.61, 39.49], [-2.21, 1.94, 38.27], [-0.63, 3.61, 37.01], [-8.52, 5.28, 35.72], [-0.64, 3.61, 34.45], [-2.21, 1.94, 33.15], [-0.64, 3.6, 31.85], [-2.22, 1.94, 30.62], [-0.68, 3.58, 29.32], [-6.94, 3.61, 39.49], [-8.52, 1.94, 38.27], [-6.94, 3.61, 37.01], [-5.37, 5.28, 35.72], [-6.94, 3.61, 34.45], [-8.52, 1.94, 33.15], [-6.95, 3.61, 31.86], [-8.51, 1.95, 30.6], [-6.84, 3.7, 29.29], [-3.78, 3.61, 39.49], [-5.36, 1.94, 38.27], [-3.79, 3.61, 37.01], [-2.21, 5.28, 35.72], [-3.79, 3.61, 34.45], [-5.36, 1.94, 33.15], [-3.78, 3.6, 31.86], [-5.37, 1.93, 30.62], [-3.82, 3.57, 29.26]], "relaxed_positions_A": [[-2.58, 0.01, 6.59], [-0.88, 1.83, 7.54], [-0.87, 4.88, 7.53], [-4.64, 0.02, 7.26], [-2.2, 3.36, 7.35], [-3.38, 3.36, 9.01], [-3.72, 0.01, 9.17], [-1.14, 5.02, 10.72], [-1.14, 1.69, 10.71], [-4.64, 3.36, 10.66], [-2.35, 0.01, 10.74], [-3.55, 0.0, 12.39], [-3.55, 3.34, 12.39], [-1.18, 1.67, 14.06], [-1.18, 5.02, 14.06], [-4.73, 0.0, 14.06], [-2.36, 3.34, 14.06], [-3.55, 3.34, 15.74], [-3.55, 0.0, 15.74], [-1.18, 5.02, 17.41], [-1.18, 1.67, 17.41], [-4.73, 3.34, 17.41], [-2.36, 0.0, 17.41], [-3.55, 0.0, 19.08], [-3.55, 3.34, 19.08], [-1.18, 1.67, 20.75], [-1.18, 5.02, 20.75], [-4.73, 0.0, 20.75], [-2.36, 3.34, 20.75], [-3.55, 3.34, 22.42], [-3.55, 0.0, 22.42], [-1.19, 5.14, 24.0], [-1.29, 1.84, 24.1], [-4.87, 3.22, 24.01], [-2.45, 0.12, 24.16], [-4.15, 6.38, 25.55], [-3.19, 3.65, 25.33], [-1.72, 2.3, 27.21], [-9.14, 4.13, 26.72], [-3.58, 0.49, 27.66], [-3.97, 3.61, 27.69], [-2.09, 5.16, 27.33], [-7.31, 0.01, 6.59], [-5.61, 1.83, 7.54], [-5.6, 4.88, 7.53], [-9.36, 0.02, 7.26], [-6.93, 3.36, 7.35], [-8.11, 3.36, 9.01], [-8.45, 0.01, 9.17], [-5.87, 5.02, 10.72], [-5.86, 1.69, 10.71], [-9.37, 3.36, 10.66], [-7.08, 0.01, 10.74], [-8.28, 0.0, 12.39], [-8.28, 3.34, 12.39], [-5.91, 1.67, 14.06], [-5.91, 5.02, 14.06], [0.0, 0.0, 14.06], [-7.09, 3.34, 14.06], [-8.28, 3.34, 15.74], [-8.28, 0.0, 15.74], [-5.91, 5.02, 17.41], [-5.91, 1.67, 17.41], [0.0, 3.34, 17.41], [-7.09, 0.0, 17.41], [-8.28, 0.0, 19.08], [-8.28, 3.34, 19.08], [-5.91, 1.67, 20.75], [-5.91, 5.02, 20.75], [0.0, 0.0, 20.75], [-7.09, 3.34, 20.75], [-8.28, 3.34, 22.42], [-8.28, 0.0, 22.42], [-6.1, 4.88, 24.1], [-5.66, 1.22, 23.71], [-9.4, 3.45, 24.16], [-7.34, 6.55, 24.25], [-9.08, 0.08, 25.63], [-7.55, 2.55, 25.09], [-5.39, 1.96, 26.75], [-6.56, 6.09, 26.9], [-0.68, 0.3, 27.7], [-6.88, 3.97, 27.68], [-8.01, 1.7, 27.63], [-0.59, 0.36, 39.48], [-2.17, 5.37, 38.26], [-0.59, 0.36, 37.0], [-8.48, 2.03, 35.71], [-0.6, 0.36, 34.44], [-2.17, 5.37, 33.15], [-0.6, 0.37, 31.84], [-2.18, 5.35, 30.56], [-0.57, 0.33, 29.33], [-6.89, 0.36, 39.48], [-8.47, 5.37, 38.26], [-6.9, 0.36, 37.0], [-5.32, 2.03, 35.71], [-6.9, 0.36, 34.44], [-8.48, 5.37, 33.15], [-6.91, 0.36, 31.83], [-8.49, 5.37, 30.62], [-6.85, 0.3, 29.31], [-3.74, 0.36, 39.48], [-5.32, 5.37, 38.26], [-3.74, 0.36, 37.0], [-2.17, 2.03, 35.71], [-3.75, 0.36, 34.44], [-5.33, 5.38, 33.16], [-3.74, 0.36, 31.84], [-5.32, 5.39, 30.59], [-3.71, 0.37, 29.27], [-0.59, 3.7, 39.48], [-2.17, 2.03, 38.26], [-0.59, 3.7, 37.0], [-8.48, 5.37, 35.71], [-0.6, 3.7, 34.44], [-2.17, 2.03, 33.15], [-0.59, 3.69, 31.8], [-2.18, 2.03, 30.57], [-0.58, 3.69, 29.22], [-6.89, 3.7, 39.48], [-8.47, 2.03, 38.26], [-6.9, 3.7, 37.0], [-5.32, 5.37, 35.71], [-6.9, 3.7, 34.44], [-8.48, 2.03, 33.15], [-6.9, 3.7, 31.84], [-8.47, 2.03, 30.55], [-6.91, 3.79, 29.3], [-3.74, 3.7, 39.48], [-5.32, 2.03, 38.26], [-3.74, 3.7, 37.0], [-2.17, 5.37, 35.71], [-3.75, 3.7, 34.44], [-5.32, 2.03, 33.15], [-3.74, 3.7, 31.84], [-5.33, 2.03, 30.6], [-3.84, 3.68, 29.3]], "largest_force_eV_per_A": 0.042}, "notes_on_the_results": {"warnings": ["Ag₂O's bare levels, and so the dipole, are those of its partly filled plane, and may be far from a real surface's. So may the line-up, where the crystals hardly bond.", "The Fermi level has reached r²SCAN's own conduction band, whose carriers hold it back, so the barriers are less sure. The edges are read just behind the relaxed atoms.", "A negative barrier's size isn't reliable, since the edges were corrected after the charge had settled, and the k-mesh misses the band's extremum. It means that there is little or no barrier, and that the other is about the gap.", "The joined cell has rearranged, moving an atom of Ag in Ag₂O by 2.8 Å, and another search could end elsewhere.", "The crystals have begun to react or mix, and the values include that. These atoms have lost at least half of their shortest bonds to their own crystal, and are bonded to the other: 2 Ag of Ag₂O (from O to Si).", "Alone, the slab of Ag₂O has rearranged, moving an atom of Ag by 2.1 Å. Its bare levels are that slab's, and the work is measured against it."]}, "run_times": ["structure search with the learned potential PET-MAD and D3 (138 atoms): 429 s on 16 vCPUs (AMD EPYC).", "r²SCAN+rVV10 potentials and edges of a bulk crystal in our DFT code (6 atoms): 4 s on 16 vCPUs (AMD EPYC).", "HSE06 band edges of a bulk crystal in our DFT code (6 atoms): 6 s on 16 vCPUs (AMD EPYC).", "r²SCAN+rVV10 relaxation of a slab in our DFT code, 3 runs (54 to 138 atoms): 115 to 2,013 s each on 16 vCPUs (Intel Xeon).", "r²SCAN+rVV10 single point of a slab in our DFT code, 3 runs (54 to 138 atoms): 57 to 695 s each on 16 vCPUs (Intel Xeon)."]}